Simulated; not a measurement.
{"material": "Fd-3m YPt₂(111) on P-3m1 Ge₂Sb₂Te₅(0001)", "family": "metals on semiconductors and insulators", "design": {"substrate": "Ge2Sb2Te5", "film": "YPt2", "fit": 1}, "method": "One abrupt interface between two stoichiometric slabs in vacuum, at 0 K, with the film strained to the substrate. Indices are on the axes of each space group's standard setting. Each crystal was relaxed beforehand in r²SCAN+rVV10 in VASP. The learned potential PET-MAD ranked its faces and endings, and with D3 chose the arrangement, and but for magnetic metals and some other magnets set the film's thinning and inner displacements and each slab's far face, which DFT holds as they are. r²SCAN+rVV10 in our DFT code (PAW, 480 eV, dipole correction) relaxed up to 6 Å on each side of the interface, and the same atoms of each slab alone, for up to three pairs of endings. The values are those of the pair with the highest work of separation less the cost of its two cuts, which is the potential's less what the bare slabs gain in DFT. Band edges are those of the unstrained bulk crystals in HSE06, plus any spin–orbit shift from r²SCAN in VASP, lined up by the atoms' potentials in each slab's middle, and followed to the interface along any field there.", "check_against_measurements": {"summary": "The barriers were compared with published measurements on 249 pairs, whatever face was measured and with a pair's two barriers related by its measured gap, and were 0.45 eV off for electrons and 0.53 for holes (root mean square), with the largest misses on wide gaps. Their differences between two substrates under one metal beat predicting none, though for electrons only narrowly without the gaps of over 5 eV, but those between two metals on one substrate didn't: they were 0.44 eV off against 0.38, though 70% of those measured at 0.2 eV or more had the right sign. The works were compared with those of 62 pairs, mostly from liquid drops on ceramics or glass and then raised by 28% (the median by which the solid metals' calculated surface energies exceed their liquids' measured surface tensions), and were 0.76 J/m² too high on average, most of all on nitrides, SiC and diamond, and their differences were worse than predicting none (1.04 against 0.54 J/m²). The dipole is unchecked. Where two metals' barriers were calculated to differ by 0.65 eV or more, the measured difference was typically a third of that, so a ranking of metals is the calculation's, and may not hold in real contacts. The 25 electron barriers that were calculated at 0.6 eV or less, with 1.5 eV or more for holes, were 0.5 eV too low on average. About a fifth of the library was added after this comparison: most of its magnets, ordered alloys and semimetals, every crystal of over 24 atoms, and those with Pr, Nd or a noble gas. Eleven electron barriers with those metals, seven of them Cr's, were then 0.77 eV off, or 0.43 without Cr on BN, which was 2.2 eV too low. Three more were stopped unfinished.", "properties": {"electron barrier": {"bar": "missed, with an error in a change of substrate of 0.63 eV, against a bar of 0.40 and 1.31 for predicting no change", "least_change_taken_as_resolved": "0.65 eV"}, "hole barrier": {"bar": "missed, with an error in a change of substrate of 0.80 eV, against a bar of 0.40 and 1.71 for predicting no change", "least_change_taken_as_resolved": "0.8 eV"}}, "failed": {"a barrier's change between two metals on one substrate": "an error of 0.44 eV, against a bar of 0.40 and 0.38 for predicting no change", "work of separation": "an error in a change of 1.04 J/m², against a bar of 0.45 and 0.54 for predicting no change"}}, "known_limit": "Against measurements of liquid metals on crystals with a gap, this method's works of separation did worse than predicting no change. They are those of ideal, clean faces, and can be many times the measured ones, above all on diamond, SiC and nitrides.", "warnings": ["Spin–orbit coupling may close or invert Ge₂Sb₂Te₅'s gap, which these edges don't allow for, so they may be out by a few tenths of an eV.", "Ge₂Sb₂Te₅ is a small ordered cell, which stands for a crystal whose mixed atoms are usually disordered. Its gap and band edges may differ from a random one's by a few tenths of an eV.", "Nothing tests how far the two crystals would react in time, or whether this interface could be grown. Other faces, endings or oxygen contents can give very different values."], "caution": "Some of these results are doubtful; see the notes after them.", "substrate": {"formula": "Ge2Sb2Te5", "space_group": "P-3m1", "lattice_lengths_A": [4.243, 4.243, 17.33], "face": "(0001)", "cells_in_the_ending": 1, "outer_planes_before_relaxing": "Te, Sb at 1.7 Å", "on_the_relaxed_bare_face": "each element's outermost atom lies at a depth of 0.0 Å for Te, 1.7 Å for Sb and 5.4 Å for Ge", "hse06_gap_eV": 0.33, "r2scan_rvv10_gap_without_spin_orbit_coupling_eV": 0.37, "spin_orbit_coupling_included": true, "bare_ionisation_energy_eV": 4.66, "bare_electron_affinity_eV": 4.33}, "film": {"formula": "YPt2", "space_group": "Fd-3m", "lattice_lengths_A": [7.633, 7.633, 7.633], "face": "(111)", "cells_in_the_ending": 1, "outer_planes_before_relaxing": "Y, Pt at 0.6 Å, Y at 1.1 Å, Pt₃ at 2.8 Å", "on_the_relaxed_bare_face": "each element's outermost atom lies at a depth of 0.0 Å for Y and 0.3 Å for Pt", "note": "The lattice lengths are the unstrained crystal's, and the bare levels the strained film's.", "bare_work_function_eV": 3.69}, "fit": "4 cells of YPt₂(111) on 7 of Ge₂Sb₂Te₅(0001), with [1-10] along [5-4-10], in 109.2 Å² and 198 atoms; the film is strained by +4.0% and +4.0% in the plane and −2.4% along its normal", "values": {"electron_barrier_eV": -0.02, "hole_barrier_eV": 0.36, "work_of_separation_J_per_m2": 1.87, "shortest_distance_across_A": 2.57, "interface_dipole_eV": -0.61}, "standard_errors": {}, "definitions": {"electron_barrier_eV": "The substrate's conduction edge less the Fermi level.", "hole_barrier_eV": "The Fermi level less the substrate's valence edge.", "work_of_separation_J_per_m2": "The energy to part the interface into two relaxed slabs, with the film still strained.", "shortest_distance_across_A": "The shortest distance between an atom of the substrate and one of the film.", "interface_dipole_eV": "How far joining raises the film's levels against the substrate's, from where a common vacuum level puts them."}, "search": ["the learned potential PET-MAD, with D3's dispersion, relaxed 48 placings of 3 pairs of endings, and has a work of separation of 1.94 J/m² for this one", "Ge₂Sb₂Te₅ ends, before relaxing and in one cell of its face, in Te, Sb at 1.7 Å", "YPt₂ ends, before relaxing and in one cell of its face, in Y, Pt at 0.6 Å, Y at 1.1 Å, Pt₃ at 2.8 Å"], "other_endings": ["in the same DFT with YPt₂ ending in Y, Pt₃ at 1.7 Å, which ranks 0.57 J/m² behind: electron barrier 0.03 eV, hole barrier 0.30 eV, dipole −1.63 eV and work of separation 1.43 J/m², with a bare work function of 2.73 eV for YPt₂ and Pt–Te nearest across (its joined cell's furthest atom, of Te, moved 1.86 Å; less sure, for a rearranged joined cell and the start of a reaction or of mixing)", "in the same DFT with YPt₂ ending in Pt₃, Y at 1.7 Å, Pt at 2.2 Å, Y at 2.8 Å, which ranks 0.79 J/m² behind: electron barrier 0.03 eV, hole barrier 0.30 eV, dipole +0.55 eV and work of separation 1.13 J/m², with a bare work function of 4.91 eV for YPt₂ and Pt–Te nearest across (its joined cell's furthest atom, of Y, moved 0.38 Å)"], "bonding": "shortest distance across 2.57 Å (Pt–Te, the film's atom first); contacts within 1.17 times their covalent radii and 0.7 Å of both atoms' shortest: Pt–Te 6.4 per nm² at 2.57–2.91 Å, Y–Te 12.8 per nm² at 2.97–3.21 Å, Y–Sb 0.9 per nm² at 3.18 Å", "structure": {"cell_A": [[-2.122, 11.024, 0.0], [-8.487, -7.35, 0.0], [0.0, 0.0, 60.48]], "symbols": "Te Sb Te Ge Te Ge Te Sb Te Te Sb Te Ge Te Ge Te Sb Te Te Sb Te Ge Te Ge Te Sb Te Te Sb Te Ge Te Ge Te Sb Te Te Sb Te Ge Te Ge Te Sb Te Te Sb Te Ge Te Ge Te Sb Te Te Sb Te Ge Te Ge Te Sb Te Te Sb Te Ge Te Ge Te Sb Te Te Sb Te Ge Te Ge Te Sb Te Te Sb Te Ge Te Ge Te Sb Te Te Sb Te Ge Te Ge Te Sb Te Te Sb Te Ge Te Ge Te Sb Te Te Sb Te Ge Te Ge Te Sb Te Te Sb Te Ge Te Ge Te Sb Te Pt Pt Pt Y Pt Y Pt Pt Pt Y Pt Y Pt Pt Pt Y Pt Y Pt Pt Pt Y Pt Y Pt Pt Pt Y Pt Y Pt Pt Pt Y Pt Y Pt Pt Pt Y Pt Y Pt Pt Pt Y Pt Y Pt Pt Pt Y Pt Y Pt Pt Pt Y Pt Y Pt Pt Pt Y Pt Y Pt Pt Pt Y Pt Y", "substrate_atoms": 126, "positions_from_the_learned_potential_A": [[-4.24, -2.45, 7.71], [-6.36, -3.67, 9.42], [-6.36, -1.22, 11.43], [-4.24, -2.45, 13.09], [-6.36, -3.67, 14.81], [-6.36, -1.22, 16.53], [-4.24, -2.45, 18.19], [-6.36, -3.67, 20.22], [-6.36, -1.22, 21.92], [-4.24, -2.45, 25.03], [-6.36, -3.67, 26.73], [-6.36, -1.22, 28.76], [-4.24, -2.45, 30.42], [-6.36, -3.67, 32.14], [-6.36, -1.22, 33.86], [-4.24, -2.45, 35.31], [-5.63, -3.72, 39.04], [-6.38, -0.99, 39.55], [-6.36, 1.23, 7.71], [-8.48, 0.0, 9.42], [-8.48, 2.45, 11.43], [-6.36, 1.22, 13.09], [-8.49, -0.0, 14.81], [-8.49, 2.45, 16.53], [-6.36, 1.22, 18.19], [-8.49, -0.0, 20.22], [-8.49, 2.45, 21.92], [-6.36, 1.22, 25.03], [-8.49, -0.0, 26.73], [-8.49, 2.45, 28.76], [-6.36, 1.22, 30.42], [-8.49, -0.0, 32.14], [-8.49, 2.45, 33.86], [-6.36, 1.18, 35.59], [-8.61, 0.06, 37.67], [-8.5, 2.41, 40.18], [-2.12, 1.23, 7.71], [-4.24, 0.0, 9.42], [-4.24, 2.45, 11.43], [-2.12, 1.22, 13.09], [-4.24, -0.0, 14.81], [-4.24, 2.45, 16.53], [-2.12, 1.22, 18.19], [-4.24, -0.0, 20.22], [-4.24, 2.45, 21.92], [-2.12, 1.22, 25.03], [-4.24, -0.0, 26.73], [-4.24, 2.45, 28.76], [-2.12, 1.22, 30.42], [-4.24, -0.0, 32.14], [-4.24, 2.45, 33.86], [-2.07, 1.26, 35.55], [-3.07, -0.72, 38.13], [-3.42, 1.79, 40.05], [-4.24, 4.9, 7.71], [-6.36, 3.68, 9.42], [-6.36, 6.13, 11.43], [-4.24, 4.9, 13.09], [-6.36, 3.67, 14.81], [-6.36, 6.12, 16.53], [-4.24, 4.9, 18.19], [-6.36, 3.67, 20.22], [-6.36, 6.12, 21.92], [-4.24, 4.9, 25.03], [-6.36, 3.67, 26.73], [-6.36, 6.12, 28.76], [-4.24, 4.9, 30.42], [-6.36, 3.67, 32.14], [-6.36, 6.12, 33.86], [-4.25, 4.78, 35.67], [-6.48, 3.58, 37.18], [-5.65, 4.92, 40.36], [-8.48, 4.9, 7.71], [-10.6, 3.68, 9.42], [-8.48, -4.9, 11.43], [-8.49, 4.9, 13.09], [0.0, 0.0, 14.81], [-8.49, -4.9, 16.53], [-8.49, 4.9, 18.19], [0.0, 0.0, 20.22], [-8.49, -4.9, 21.92], [-8.49, 4.9, 25.03], [0.0, 0.0, 26.73], [-8.49, -4.9, 28.76], [-8.49, 4.9, 30.42], [0.0, 0.0, 32.14], [-8.49, -4.9, 33.86], [-8.37, 4.95, 35.54], [-0.33, -0.13, 37.4], [-8.48, -4.6, 40.2], [-8.48, -2.45, 7.71], [-2.12, 3.68, 9.42], [-2.12, 6.13, 11.43], [-8.49, -2.45, 13.09], [-2.12, 3.67, 14.81], [-2.12, 6.12, 16.53], [-8.49, -2.45, 18.19], [-2.12, 3.67, 20.22], [-2.12, 6.12, 21.92], [-8.49, -2.45, 25.03], [-2.12, 3.67, 26.73], [-2.12, 6.12, 28.76], [-8.49, -2.45, 30.42], [-2.12, 3.67, 32.14], [-2.12, 6.12, 33.86], [-8.53, -2.37, 35.89], [-2.17, 3.76, 37.56], [-2.38, 6.3, 39.28], [-2.12, 8.58, 7.71], [-4.24, 7.35, 9.42], [-2.12, -1.22, 11.43], [-2.12, 8.57, 13.09], [-4.24, 7.35, 14.81], [-2.12, -1.22, 16.53], [-2.12, 8.57, 18.19], [-4.24, 7.35, 20.22], [-2.12, -1.22, 21.92], [-2.12, 8.57, 25.03], [-4.24, 7.35, 26.73], [-2.12, -1.22, 28.76], [-2.12, 8.57, 30.42], [-4.24, 7.35, 32.14], [-2.12, -1.22, 33.86], [-2.14, 8.63, 35.62], [-5.26, 7.47, 37.65], [-2.17, -1.78, 40.69], [-4.19, 9.17, 52.77], [-1.63, 8.28, 52.76], [-3.68, 6.5, 52.76], [-4.22, -3.66, 51.78], [-3.17, -0.6, 50.73], [-3.16, 7.98, 50.31], [-4.23, 0.63, 48.64], [-1.58, -0.29, 48.63], [-3.7, -2.13, 48.63], [-3.17, 7.98, 46.98], [-4.22, -3.65, 46.46], [-3.16, -0.63, 46.07], [-2.01, 6.73, 44.41], [-4.67, 7.5, 44.3], [-2.71, 9.43, 44.29], [-3.49, -0.12, 42.81], [-2.67, 7.46, 41.92], [-4.29, -3.58, 41.86], [-3.13, 3.66, 52.77], [-0.56, 2.76, 52.76], [-2.62, 0.99, 52.76], [-5.28, 1.86, 51.78], [-4.23, 4.91, 50.73], [-2.1, 2.47, 50.31], [-5.29, 6.14, 48.64], [-2.64, 5.22, 48.63], [-4.76, 3.38, 48.63], [-2.11, 2.47, 46.98], [-5.23, 1.89, 46.48], [-4.26, 4.93, 46.07], [-1.27, 1.16, 44.37], [-3.81, 2.42, 44.23], [-1.44, 3.95, 44.4], [-3.84, 4.97, 42.78], [-1.97, 2.63, 42.1], [-5.81, 2.1, 41.71], [-8.44, 5.5, 52.77], [-5.87, 4.6, 52.76], [-7.92, 2.83, 52.76], [-8.47, -7.33, 51.78], [-7.41, -4.28, 50.73], [-7.41, 4.3, 50.31], [-8.47, -3.05, 48.64], [-5.82, -3.96, 48.63], [-7.94, -5.8, 48.63], [-7.41, 4.3, 46.98], [-0.02, -0.02, 46.48], [-7.41, -4.26, 46.2], [-6.53, 3.14, 44.44], [-9.15, 4.06, 44.32], [-7.0, 5.87, 44.33], [-7.42, -4.3, 43.07], [-7.67, 4.37, 42.1], [-0.07, 0.11, 41.82], [-7.37, -0.02, 52.77], [-4.81, -0.91, 52.76], [-6.86, -2.69, 52.76], [-9.53, -1.82, 51.78], [-8.47, 1.24, 50.73], [-6.34, -1.21, 50.31], [-9.53, 2.47, 48.64], [-6.88, 1.55, 48.63], [-9.0, -0.29, 48.63], [-6.35, -1.21, 46.98], [-9.51, -1.84, 46.52], [-8.48, 1.25, 46.17], [-5.15, -2.27, 44.31], [-7.85, -1.58, 44.41], [-5.93, 0.44, 44.36], [-8.67, 1.18, 43.01], [-6.41, -1.03, 42.15], [-9.09, -1.89, 41.56]], "relaxed_positions_A": [[-4.24, -2.45, 7.71], [-6.36, -3.67, 9.42], [-6.36, -1.22, 11.43], [-4.24, -2.45, 13.09], [-6.36, -3.67, 14.81], [-6.36, -1.22, 16.53], [-4.24, -2.45, 18.19], [-6.36, -3.67, 20.22], [-6.36, -1.22, 21.92], [-4.24, -2.45, 25.03], [-6.36, -3.67, 26.73], [-6.36, -1.22, 28.76], [-4.24, -2.45, 30.42], [-6.36, -3.67, 32.14], [-6.36, -1.22, 33.86], [-4.27, -2.45, 35.29], [-5.69, -3.71, 39.03], [-6.35, -0.99, 39.54], [-6.36, 1.23, 7.71], [-8.48, 0.0, 9.42], [-8.48, 2.45, 11.43], [-6.36, 1.22, 13.09], [-8.49, 0.0, 14.81], [-8.49, 2.45, 16.53], [-6.36, 1.22, 18.19], [-8.49, 0.0, 20.22], [-8.49, 2.45, 21.92], [-6.36, 1.22, 25.03], [-8.49, 0.0, 26.73], [-8.49, 2.45, 28.76], [-6.36, 1.22, 30.42], [-8.49, 0.0, 32.14], [-8.49, 2.45, 33.86], [-6.35, 1.23, 35.59], [-8.68, 0.0, 37.91], [-8.42, 2.39, 40.08], [-2.12, 1.23, 7.71], [-4.24, 0.0, 9.42], [-4.24, 2.45, 11.43], [-2.12, 1.22, 13.09], [-4.24, 0.0, 14.81], [-4.24, 2.45, 16.53], [-2.12, 1.22, 18.19], [-4.24, 0.0, 20.22], [-4.24, 2.45, 21.92], [-2.12, 1.22, 25.03], [-4.24, 0.0, 26.73], [-4.24, 2.45, 28.76], [-2.12, 1.22, 30.42], [-4.24, 0.0, 32.14], [-4.24, 2.45, 33.86], [-2.04, 1.3, 35.49], [-3.16, -0.73, 37.99], [-3.47, 1.91, 39.75], [-4.24, 4.9, 7.71], [-6.36, 3.68, 9.42], [-6.36, 6.13, 11.43], [-4.24, 4.9, 13.09], [-6.36, 3.67, 14.81], [-6.36, 6.12, 16.53], [-4.24, 4.9, 18.19], [-6.36, 3.67, 20.22], [-6.36, 6.12, 21.92], [-4.24, 4.9, 25.03], [-6.36, 3.67, 26.73], [-6.36, 6.12, 28.76], [-4.24, 4.9, 30.42], [-6.36, 3.67, 32.14], [-6.36, 6.12, 33.86], [-4.2, 4.79, 35.61], [-6.46, 3.63, 37.15], [-5.66, 4.93, 40.38], [-8.48, 4.9, 7.71], [-10.6, 3.68, 9.42], [-8.48, -4.9, 11.43], [-8.49, 4.9, 13.09], [0.0, 0.0, 14.81], [-8.49, -4.9, 16.53], [-8.49, 4.9, 18.19], [0.0, 0.0, 20.22], [-8.49, -4.9, 21.92], [-8.49, 4.9, 25.03], [0.0, 0.0, 26.73], [-8.49, -4.9, 28.76], [-8.49, 4.9, 30.42], [0.0, 0.0, 32.14], [-8.49, -4.9, 33.86], [-8.41, 4.94, 35.52], [-0.39, -0.19, 37.35], [-8.56, -4.58, 40.24], [-8.48, -2.45, 7.71], [-2.12, 3.68, 9.42], [-2.12, 6.13, 11.43], [-8.49, -2.45, 13.09], [-2.12, 3.67, 14.81], [-2.12, 6.12, 16.53], [-8.49, -2.45, 18.19], [-2.12, 3.67, 20.22], [-2.12, 6.12, 21.92], [-8.49, -2.45, 25.03], [-2.12, 3.67, 26.73], [-2.12, 6.12, 28.76], [-8.49, -2.45, 30.42], [-2.12, 3.67, 32.14], [-2.12, 6.12, 33.86], [-8.53, -2.39, 35.64], [-2.12, 3.78, 37.59], [-2.44, 6.27, 39.38], [-2.12, 8.58, 7.71], [-4.24, 7.35, 9.42], [-2.12, -1.22, 11.43], [-2.12, 8.57, 13.09], [-4.24, 7.35, 14.81], [-2.12, -1.22, 16.53], [-2.12, 8.57, 18.19], [-4.24, 7.35, 20.22], [-2.12, -1.22, 21.92], [-2.12, 8.57, 25.03], [-4.24, 7.35, 26.73], [-2.12, -1.22, 28.76], [-2.12, 8.57, 30.42], [-4.24, 7.35, 32.14], [-2.12, -1.22, 33.86], [-2.19, 8.61, 35.58], [-5.33, 7.44, 37.67], [-2.17, -1.69, 40.59], [-4.21, 9.16, 52.72], [-1.64, 8.27, 52.72], [-3.7, 6.49, 52.72], [-4.24, -3.67, 51.73], [-3.18, -0.61, 50.68], [-3.18, 7.97, 50.26], [-4.24, 0.62, 48.59], [-1.59, -0.3, 48.59], [-3.71, -2.14, 48.59], [-3.18, 7.97, 46.93], [-4.23, -3.66, 46.43], [-3.15, -0.65, 46.08], [-2.0, 6.74, 44.37], [-4.66, 7.55, 44.29], [-2.71, 9.45, 44.25], [-3.42, -0.19, 42.9], [-2.74, 7.61, 41.94], [-4.26, -3.55, 41.86], [-3.15, 3.65, 52.72], [-0.58, 2.75, 52.72], [-2.63, 0.98, 52.72], [-5.3, 1.84, 51.73], [-4.24, 4.9, 50.68], [-2.12, 2.46, 50.26], [-5.3, 6.13, 48.59], [-2.65, 5.21, 48.59], [-4.77, 3.37, 48.59], [-2.12, 2.45, 46.93], [-5.26, 1.87, 46.45], [-4.28, 4.9, 46.04], [-1.21, 1.21, 44.29], [-3.8, 2.36, 44.25], [-1.46, 3.97, 44.26], [-3.88, 4.99, 42.82], [-2.2, 2.53, 41.98], [-5.67, 2.1, 41.72], [-8.45, 5.48, 52.72], [-5.88, 4.59, 52.72], [-7.94, 2.81, 52.72], [-8.48, -7.34, 51.73], [-7.42, -4.29, 50.68], [-7.42, 4.29, 50.26], [-8.49, -3.06, 48.59], [-5.83, -3.97, 48.59], [-7.95, -5.81, 48.59], [-7.43, 4.29, 46.93], [-0.05, -0.01, 46.44], [-7.43, -4.29, 46.15], [-6.51, 3.16, 44.4], [-9.12, 4.05, 44.32], [-6.99, 5.87, 44.3], [-7.39, -4.32, 43.04], [-7.66, 4.33, 42.09], [-0.03, 0.11, 41.8], [-7.39, -0.03, 52.72], [-4.82, -0.92, 52.72], [-6.88, -2.7, 52.72], [-9.54, -1.83, 51.73], [-8.48, 1.22, 50.68], [-6.36, -1.22, 50.26], [-9.55, 2.45, 48.59], [-6.89, 1.54, 48.59], [-9.01, -0.3, 48.59], [-6.36, -1.22, 46.93], [-9.54, -1.9, 46.47], [-8.48, 1.22, 46.13], [-5.17, -2.28, 44.3], [-7.85, -1.54, 44.37], [-5.92, 0.44, 44.31], [-8.63, 1.27, 42.99], [-6.37, -1.05, 42.11], [-9.12, -1.86, 41.7]], "largest_force_eV_per_A": 0.046}, "notes_on_the_results": {"warnings": ["A negative barrier's size isn't reliable, since the edges were corrected after the charge had settled, and the k-mesh misses the band's extremum. It means that there is little or no barrier, and that the other is about the gap.", "The joined cell has rearranged, moving an atom of Te in Ge₂Sb₂Te₅ by 1.8 Å, and another search could end elsewhere.", "The crystals have begun to react or mix, and the values include that. These atoms have lost at least half of their shortest bonds to their own crystal, and are bonded to the other: 1 Sb of Ge₂Sb₂Te₅ (from Te to Y)."]}, "run_times": ["structure search with the learned potential PET-MAD and D3 (198 atoms): 590 s on 16 vCPUs (AMD EPYC).", "r²SCAN+rVV10 potentials and edges of a bulk crystal in our DFT code (9 atoms): 9 s on 16 vCPUs (AMD EPYC).", "HSE06 band edges of a bulk crystal in our DFT code (9 atoms): 17 s on 16 vCPUs (AMD EPYC).", "r²SCAN+rVV10 relaxation of a slab in our DFT code, 7 runs (72 to 198 atoms): 58 to 2,473 s each on 16 vCPUs (AMD EPYC, Intel Xeon).", "r²SCAN+rVV10 single point of a slab in our DFT code, 3 runs (198 atoms): 609 to 1,115 s each on 60 vCPUs (AMD EPYC, Intel Xeon).", "r²SCAN+rVV10 single point of a slab in our DFT code, 4 runs (72 to 126 atoms): 197 to 403 s each on 16 vCPUs (Intel Xeon)."]}